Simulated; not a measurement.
{"property": "cleavage", "host": "MgAl2O4", "host_structure": "spinel", "plane": "(1 0 0)", "series": ["The cleavage of spinel MgAl2O4", "The cleavage of spinel crystals on (1 0 0)"], "definition": "The work of separation is the energy to part the crystal at a cut, per unit area, and so is the sum of the two new faces' energies. The rigid one moves the two sides apart with no atom relaxed, and the traction is its slope with the opening. The rigid values are those of the cut that is given, which of those that were tried is the weakest rigidly, without spin. The relaxed ones are those of the slab's own cut, which relaxes lower, and to which any reconstruction, or start that names no cut, belongs. The lowest work also counts any wider cell that was searched. Griffith's toughness is the stress intensity at which a sharp mode-I crack on this plane releases the lowest work, by anisotropic elasticity in plane strain. It is given as a range over the directions of the crack's front. It leaves out lattice trapping and plastic flow, so a ductile metal's real toughness is far higher. The z axis is the plane's normal, so a slab's upper face is (1 0 0).", "method": "r²SCAN in VASP 6.6.1 (a patched build), on 56 atoms that are 16.2 Å thick, in a cell of 5.71 × 5.71 Å, with about 12.5 Å of vacuum once they're apart. The learned potential PET-MAD ranked 21 cuts of the plane's own cell, and searched the lowest for other forms, in 184 relaxations from shakes and bursts of heat. No wider cell was searched. r²SCAN then relaxed the starts that are listed, and every value and structure here is DFT's. No atom was added or removed, and a reconstruction of a longer period would be missed. Forms in which N or O pairs as in a molecule were left out, where there was any other. Proposed forms in which a layer peels off were left out, since in a metastable crystal they begin another phase. So were clean faces on which the search's heat or hard shakes had put an atom on another element's site, or sunk one metal below another, which takes diffusion. The slab's middle, with 16 of its atoms, was held as in the crystal. The rest was relaxed on 8 k-points, and the energy is on 16 k-points, with Gaussian smearing of 0.07 eV and, where its faces differ, a dipole correction. A relaxation had that only if the slab has a gap and its two vacuum levels differ by over 1 eV. The closed cell has the same points in the plane, and its cut was opened by lengthening its third vector. All values are from plane waves to 600 eV and the PAW datasets Mg, Al and O_GW_new. Stresses were corrected for the basis's Pulay stress. Moments, parallel on each face, were tried on the atoms that lose bonds, in the rigid cut and in any low slab with a gap under 0.6 eV. A magnetic state is given if it's over 4 meV lower, so where moments are just setting in, a traction can be too high by a few per cent of the peak. PBEsol and r²SCAN+rVV10 repeated the key energies, and the traction at r²SCAN's peak, as single points on its structures, strained to their own lattices, but for r²SCAN+rVV10, which is on r²SCAN's. HSE06 repeated the relaxed work on the unstrained structures and 8 k-points, with r²SCAN's change to the finer mesh added. The other functionals had the starting moments of r²SCAN's magnetic states, and tried no others. Bader's charges are from critic2. Neighbours are listed out to 2.34 Å, or to 1.22 times the nearest one's distance if that is more, and gaps are those on the k-mesh. There is no spin–orbit coupling, zero-point motion or temperature.", "known_errors": "On the cases calculated so far, the main method missed its check against published measurements, most of them taken from abstracts or at second hand: Griffith's toughness was off by 31% (0.18 MPa√m) at the median of 37 measured planes of brittle crystals, and too low in 25, and the order was right in 92% of the pairs whose measurements differ by over 30%. The plane of lowest toughness was one that is seen to cleave most readily in 36 of 47 crystals. In a sample of planes, a finer k-mesh or a thicker slab moved the work by under 1%, but by 3% where a face reconstructs deeply. Single points in a second code, our DFT code, on the same structures gave most works within 2%, and all within about 4%. With dispersion a slab still attracts its images: twice the vacuum raised such functionals' works by up to 0.013 J/m², which is 3% of a layered crystal's. A harder search of the wider cells was then added wherever a wider form competes, except in metallic elements, but such a plane may have a still lower one. The traction is that of the cut of the lowest rigid work, and on the learned potential another cut's peak is over 10% lower in 4% of planes.", "doubts": ["Some of these results are doubtful; see the notes after them."], "rigid_work_of_separation_J_per_m2": {"r2SCAN": 5.74, "PBEsol": 5.38, "r2SCAN+rVV10": 6.1}, "relaxed_work_of_separation_J_per_m2": {"r2SCAN": 4.23, "PBEsol": 4.08, "r2SCAN+rVV10": 4.66, "HSE06": 3.96}, "agreement_on_the_lowest_work": "The methods span 0.7 J/m², or 17% of their mean size.", "peak_traction_GPa": {"r2SCAN": 33.1, "PBEsol": 31.1, "r2SCAN+rVV10": 34.2}, "agreement_on_the_traction": "The methods span 3.1 GPa, or 9% of their mean size.", "opening_at_the_peak_r2SCAN_ang": 0.45, "Griffith_toughness_r2SCAN_MPa_sqrt_m": [1.07, 1.11], "stiffness_along_the_normal_r2SCAN_GPa": 288, "cut": {"bonds_broken_in_the_cell": "4 Al–O of 1.92 Å, 2 Mg–O of 1.94 Å", "outermost_atoms": "2 O on the upper face and 1 Mg on the lower", "gap_between_its_atomic_planes_ang": 0.9, "bonds_broken_per_nm2": 18.4, "rigid_work_per_broken_bond_r2SCAN_eV": 1.95}, "perfect_crystal_r2SCAN": {"space_group": "Fd-3m (227)", "conventional_cell_to_which_the_indices_refer": {"a_ang": 8.077}, "gap_eV": 6.23, "atoms": [{"element": "Mg", "neighbours_ang": "4 O at 1.938", "bader_charge_e": 1.66}, {"element": "O", "neighbours_ang": "3 Al at 1.916, 1 Mg at 1.938", "bader_charge_e": -1.67}, {"element": "Al", "neighbours_ang": "6 O at 1.916", "bader_charge_e": 2.51}]}, "rigid_opening_r2SCAN": {"columns": ["opening_ang", "energy_J_per_m2", "traction_GPa", "gap_eV", "largest_moment_muB"], "rows": ["0 | 0.0 | 0.0 | 6.23 | –", "0.15 | 0.181 | 21.6 | 6.07 | –", "0.3 | 0.583 | 30.6 | 5.78 | –", "0.45 | 1.064 | 33.1 | 5.4 | –", "0.6 | 1.556 | 32.4 | 4.96 | –", "0.8 | 2.172 | 29.2 | 4.32 | –", "1.05 | 2.844 | 24.7 | 3.51 | –", "1.4 | 3.603 | 19.2 | 2.41 | –", "1.9 | 4.407 | 13.5 | 1.01 | –", "2.6 | 5.149 | 7.59 | 0.0 | –", "3.6 | 5.524 | 1.72 | 0.0 | 0.18", "apart | 5.739 | – | 0.0 | 0.24"]}, "starts_on_the_coarser_mesh_r2SCAN": [{"start": "the rigid cut", "cut": {"bonds_broken_in_the_cell": "6 Al–O of 1.92 Å, 4 Mg–O of 1.94 Å", "outermost_atoms": "1 O on both faces", "shape": "the sides interlock by 1.80 Å"}, "work_J_per_m2": 5.17, "ended": "with atoms on other sites"}, {"start": "the rigid cut", "work_J_per_m2": 4.23, "ended": "as the one given"}, {"start": "another start's end, with its atoms renumbered", "cut": {"bonds_broken_in_the_cell": "4 Al–O of 1.92 Å, 2 Mg–O of 1.94 Å", "outermost_atoms": "2 O on the upper face and 1 Mg on the lower", "gap_between_its_atomic_planes_ang": 0.9}, "work_J_per_m2": 5.13}, {"start": "the rigid cut", "cut": {"bonds_broken_in_the_cell": "4 Al–O of 1.92 Å, 2 Mg–O of 1.94 Å", "outermost_atoms": "2 O on the upper face and 1 Mg on the lower", "gap_between_its_atomic_planes_ang": 0.9}, "work_J_per_m2": 4.98}, {"start": "the potential's lowest", "cut": {"bonds_broken_in_the_cell": "4 Al–O of 1.92 Å, 2 Mg–O of 1.94 Å", "outermost_atoms": "2 O on the upper face and 1 Mg on the lower", "gap_between_its_atomic_planes_ang": 0.9}, "work_J_per_m2": 4.98}, {"start": "a trial of moments", "cut": {"bonds_broken_in_the_cell": "4 Al–O of 1.92 Å, 2 Mg–O of 1.94 Å", "outermost_atoms": "2 O on the upper face and 1 Mg on the lower", "gap_between_its_atomic_planes_ang": 0.9}, "work_J_per_m2": 4.78}, {"start": "a trial of moments", "cut": {"bonds_broken_in_the_cell": "4 Al–O of 1.92 Å, 2 Mg–O of 1.94 Å", "outermost_atoms": "2 O on the upper face and 1 Mg on the lower", "gap_between_its_atomic_planes_ang": 0.9}, "work_J_per_m2": 4.78}, {"start": "a trial of moments", "cut": {"bonds_broken_in_the_cell": "4 Al–O of 1.92 Å, 2 Mg–O of 1.94 Å", "outermost_atoms": "2 O on the upper face and 1 Mg on the lower", "gap_between_its_atomic_planes_ang": 0.9}, "work_J_per_m2": 4.78}, {"start": "a shake of the best", "work_J_per_m2": 4.23}], "relaxed_slab_r2SCAN": {"its_own_cut": {"bonds_broken_in_the_cell": "8 Al–O of 1.92 Å, 2 Mg–O of 1.94 Å", "outermost_atoms": "1 O on both faces", "shape": "the sides interlock by 0.22 Å"}, "slab_gap_eV": 4.29, "ionisation_energy_of_the_highest_filled_level_which_may_be_a_surface_state_eV": 7.57, "outermost_atoms_of_either_face": [{"element": "O", "depth_ang": 0.0, "moved_outwards_ang": 0.19, "moved_sideways_ang": 0.27, "neighbours_ang": "2 Al at 1.681", "bader_charge_e": -1.63}, {"element": "O", "depth_ang": 0.29, "moved_outwards_ang": -0.31, "moved_sideways_ang": 0.69, "neighbours_ang": "2 Al at 1.726, 1 Mg at 2.091", "bader_charge_e": -1.65}, {"element": "Al", "depth_ang": 0.99, "moved_outwards_ang": -0.9, "moved_sideways_ang": 1.46, "neighbours_ang": "1 O at 1.681, 1 O at 1.726, 1 O at 1.844, 1 O at 1.868", "bader_charge_e": 2.47}, {"element": "Mg", "depth_ang": 1.23, "moved_outwards_ang": -0.14, "moved_sideways_ang": 0.97, "neighbours_ang": "2 O at 2.004, 1 O at 2.091, 2 O at 2.245", "bader_charge_e": 1.7}, {"element": "O", "depth_ang": 1.75, "moved_outwards_ang": 0.25, "moved_sideways_ang": 0.28, "neighbours_ang": "1 Al at 1.844, 1 Al at 1.908, 1 Mg at 2.029, 1 Mg at 2.245", "bader_charge_e": -1.68}], "structure": {"cell_ang": [[5.711, 0.0, 0.0], [0.0, 5.711, 0.0], [0.0, 0.0, 28.9]], "atoms_ang": ["Mg 0.007 2.856 9.464", "O -13.384 -2.856 6.565", "O -7.357 0.000 10.419", "Al -7.173 -1.358 7.264", "Al -2.810 4.316 10.387", "O -1.579 2.856 10.483", "O -7.252 0.000 6.276", "Mg 1.882 2.856 7.505", "O -5.495 1.442 8.023", "O -5.495 -1.442 8.023", "Al -7.173 1.358 7.264", "Al -4.328 0.000 8.471", "O -8.639 -1.317 8.419", "O -8.639 1.317 8.419", "Mg 2.856 5.711 13.427", "O -9.900 0.000 10.266", "O -4.438 2.856 14.327", "Al -2.810 1.395 10.387", "Al 0.000 7.139 14.437", "O 1.273 5.711 14.546", "O -4.099 2.856 10.481", "Mg 5.668 5.711 11.427", "O -2.867 4.117 12.309", "O -2.867 1.594 12.309", "Al -4.284 2.856 12.417", "Al -1.428 2.856 12.417", "O -5.711 1.583 12.527", "O -5.711 4.129 12.527", "Mg 5.755 8.567 17.446", "O -6.984 2.856 14.327", "O -1.612 5.711 18.392", "Al 0.000 4.284 14.437", "Al 2.810 9.962 18.486", "O 4.189 8.567 18.607", "O -1.273 5.711 14.546", "Mg 8.567 8.567 15.446", "O 0.000 6.984 16.346", "O 0.000 4.438 16.346", "Al -1.428 5.711 16.456", "Al 1.428 5.711 16.456", "O -2.844 4.450 16.564", "O -2.844 6.973 16.564", "Mg 9.540 11.423 21.368", "O -4.132 5.711 18.390", "O 1.541 8.567 22.597", "Al 2.810 7.172 18.486", "Al 7.173 12.920 21.610", "O 7.672 11.423 22.308", "O 1.646 8.567 18.454", "Mg 11.416 11.423 19.409", "O 2.928 9.884 20.454", "O 2.928 7.250 20.454", "Al 1.461 9.925 21.610", "Al 4.328 8.567 20.402", "O -0.217 7.125 20.850", "O -0.217 10.010 20.850"]}}, "notes_on_the_results": {"doubts": ["Atoms over 2 Å below the clean slab's faces moved by up to 1.8 Å, which in a metastable crystal may begin another phase. Part of the gain would then be the crystal's, and grow with the slab's thickness.", "The cut's two faces differ, and charge or a field can pass between them through so thin a slab. The work may then depend on its thickness. The rigid cut has no gap, as is usual for a polar cut, whose work may be much lower with a stepped cut in a larger cell than was searched."]}, "run_times": ["r²SCAN relaxation of the crystal, in VASP (14 atoms): 159 s on 32 vCPUs (AMD EPYC).", "a search of cuts and their faces on the learned potential PET-MAD (56 atoms): 898 s on 16 vCPUs (Intel Xeon).", "r²SCAN relaxation of a slab, in VASP, 8 runs (56 atoms): 1,326 to 12,073 s each on 32 vCPUs (AMD EPYC).", "r²SCAN trial of moments, in VASP, 2 runs (56 atoms): 1,775 to 2,209 s each on 32 vCPUs (AMD EPYC).", "r²SCAN relaxation of a slab, from a shake, in VASP (56 atoms): 2,140 s on 32 vCPUs (AMD EPYC).", "r²SCAN single point of a slab, in VASP, 6 runs (56 atoms): 373 to 1,881 s each on 32 vCPUs (AMD EPYC, Intel Xeon).", "r²SCAN single point of the closed cell, in VASP, 2 runs (56 atoms): 70 to 163 s each on 32 vCPUs (AMD EPYC, Intel Xeon).", "r²SCAN single point of a partly opened cut, in VASP, 10 runs (56 atoms): 191 to 1,215 s each on 32 vCPUs (AMD EPYC, Intel Xeon).", "PBEsol relaxation of the crystal, in VASP (14 atoms): 25 s on 32 vCPUs (AMD EPYC).", "PBEsol single point of the closed cell, in VASP (56 atoms): 74 s on 32 vCPUs (AMD EPYC).", "PBEsol single point of a slab, in VASP, 3 runs (56 atoms): 588 to 2,260 s each on 32 vCPUs (AMD EPYC, Intel Xeon).", "PBEsol single point of a partly opened cut, in VASP (56 atoms): 255 s on 32 vCPUs (AMD EPYC).", "r²SCAN+rVV10 single point of the closed cell, in VASP (56 atoms): 137 s on 32 vCPUs (AMD EPYC).", "r²SCAN+rVV10 single point of a slab, in VASP, 3 runs (56 atoms): 788 to 4,557 s each on 32 vCPUs (AMD EPYC, Intel Xeon).", "r²SCAN+rVV10 single point of a partly opened cut, in VASP (56 atoms): 261 s on 32 vCPUs (AMD EPYC).", "HSE06 single point of the closed cell, in VASP (56 atoms): 2,007 s on 32 vCPUs (AMD EPYC).", "HSE06 single point of a slab, in VASP (56 atoms): 2,713 s on 32 vCPUs (AMD EPYC).", "r²SCAN phonons and stiffness of the unstrained crystal, in VASP (14 atoms): 521 s on 32 vCPUs (AMD EPYC)."]}